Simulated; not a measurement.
{"material": "Fm-3m Cu(111) on C2/c Y₂SiO₅(20-1)", "family": "metals on semiconductors and insulators", "design": {"substrate": "Y2SiO5", "film": "Cu", "fit": 1}, "method": "One abrupt interface between two stoichiometric slabs in vacuum, at 0 K, with the film strained to the substrate. Indices are on the axes of each space group's standard setting. Each crystal was relaxed beforehand in r²SCAN+rVV10 in VASP. The learned potential PET-MAD ranked its faces and endings, and with D3 chose the arrangement, and but for magnetic metals and some other magnets set the film's thinning and inner displacements and each slab's far face, which DFT holds as they are. r²SCAN+rVV10 in our DFT code (PAW, 480 eV, dipole correction) relaxed up to 6 Å on each side of the interface, and the same atoms of each slab alone, for up to three pairs of endings. The values are those of the pair with the highest work of separation less the cost of its two cuts, which is the potential's less what the bare slabs gain in DFT. Band edges are those of the unstrained bulk crystals in HSE06, plus any spin–orbit shift from r²SCAN in VASP, lined up by the atoms' potentials in each slab's middle, and followed to the interface along any field there.", "check_against_measurements": {"summary": "The barriers were compared with published measurements on 249 pairs, whatever face was measured and with a pair's two barriers related by its measured gap, and were 0.45 eV off for electrons and 0.53 for holes (root mean square), with the largest misses on wide gaps. Their differences between two substrates under one metal beat predicting none, though for electrons only narrowly without the gaps of over 5 eV, but those between two metals on one substrate didn't: they were 0.44 eV off against 0.38, though 70% of those measured at 0.2 eV or more had the right sign. The works were compared with those of 62 pairs, mostly from liquid drops on ceramics or glass and then raised by 28% (the median by which the solid metals' calculated surface energies exceed their liquids' measured surface tensions), and were 0.76 J/m² too high on average, most of all on nitrides, SiC and diamond, and their differences were worse than predicting none (1.04 against 0.54 J/m²). The dipole is unchecked. Where two metals' barriers were calculated to differ by 0.65 eV or more, the measured difference was typically a third of that, so a ranking of metals is the calculation's, and may not hold in real contacts. The 25 electron barriers that were calculated at 0.6 eV or less, with 1.5 eV or more for holes, were 0.5 eV too low on average. About a fifth of the library was added after this comparison: most of its magnets, ordered alloys and semimetals, every crystal of over 24 atoms, and those with Pr, Nd or a noble gas. Eleven electron barriers with those metals, seven of them Cr's, were then 0.77 eV off, or 0.43 without Cr on BN, which was 2.2 eV too low. Three more were stopped unfinished.", "properties": {"electron barrier": {"bar": "missed, with an error in a change of substrate of 0.63 eV, against a bar of 0.40 and 1.31 for predicting no change", "least_change_taken_as_resolved": "0.65 eV"}, "hole barrier": {"bar": "missed, with an error in a change of substrate of 0.80 eV, against a bar of 0.40 and 1.71 for predicting no change", "least_change_taken_as_resolved": "0.8 eV"}}, "failed": {"a barrier's change between two metals on one substrate": "an error of 0.44 eV, against a bar of 0.40 and 0.38 for predicting no change", "work of separation": "an error in a change of 1.04 J/m², against a bar of 0.45 and 0.54 for predicting no change"}}, "warnings": ["Only those faces of Y₂SiO₅ that have small cells were tried, so it may have one of lower energy.", "Nothing tests how far the two crystals would react in time, or whether this interface could be grown. Other faces, endings or oxygen contents can give very different values."], "caution": "Some of these results are doubtful; see the notes after them.", "substrate": {"formula": "Y2SiO5", "space_group": "C2/c", "lattice_lengths_A": [14.412, 6.704, 10.377], "face": "(20-1)", "cells_in_the_ending": 1, "outer_planes_before_relaxing": "O, YO at 1.0 Å, YSiO₂ at 1.5 Å, O at 1.6 Å", "on_the_relaxed_bare_face": "each element's outermost atom lies at a depth of 0.0 Å for O, 0.9 Å for Y and 1.1 Å for Si", "hse06_gap_eV": 6.56, "r2scan_rvv10_gap_without_spin_orbit_coupling_eV": 5.42, "spin_orbit_coupling_included": true, "bare_ionisation_energy_eV": 7.45, "bare_electron_affinity_eV": 0.89}, "film": {"formula": "Cu", "space_group": "Fm-3m", "lattice_lengths_A": [3.569, 3.569, 3.569], "face": "(111)", "cells_in_the_ending": 1, "outer_planes_before_relaxing": "Cu, Cu at 2.1 Å", "note": "The lattice lengths are the unstrained crystal's, and the bare levels the strained film's.", "bare_work_function_eV": 4.95}, "fit": "22 cells of Cu(111) on 2 of Y₂SiO₅(20-1), with [2-31] along [010], in 119.8 Å² and 324 atoms; the film is strained by +2.2% and −3.4% in the plane and +0.4% along its normal", "values": {"electron_barrier_eV": 2.58, "hole_barrier_eV": 3.98, "work_of_separation_J_per_m2": 0.97, "shortest_distance_across_A": 1.97, "interface_dipole_eV": 1.48}, "standard_errors": {}, "definitions": {"electron_barrier_eV": "The substrate's conduction edge less the Fermi level.", "hole_barrier_eV": "The Fermi level less the substrate's valence edge.", "work_of_separation_J_per_m2": "The energy to part the interface into two relaxed slabs, with the film still strained.", "shortest_distance_across_A": "The shortest distance between an atom of the substrate and one of the film.", "interface_dipole_eV": "How far joining raises the film's levels against the substrate's, from where a common vacuum level puts them."}, "search": ["the learned potential PET-MAD, with D3's dispersion, relaxed 32 placings, and has a work of separation of 1.16 J/m² for this one", "Y₂SiO₅ ends, before relaxing and in one cell of its face, in O, YO at 1.0 Å, YSiO₂ at 1.5 Å, O at 1.6 Å"], "other_endings": [], "bonding": "shortest distance across 1.97 Å (Cu–O, the film's atom first); contacts within 1.17 times their covalent radii and 0.7 Å of both atoms' shortest: Cu–O 6.7 per nm² at 1.97–2.14 Å, Cu–Y 9.2 per nm² at 2.81–3.75 Å", "structure": {"cell_A": [[6.704, 0.0, 0.0], [0.0, 17.875, 0.0], [0.0, 0.0, 46.08]], "symbols": "O O Y O Si Y O O O O Y Si O Y O O O O Y O Si Y O O O O Y Si O Y O O O O Y O Si Y O O O O Y Si O Y O O O O Y O Si Y O O O O Y Si O Y O O O O Y O Si Y O O O O Y Si O Y O O O O Y O Si Y O O O O Y Si O Y O O O O Y O Si Y O O O O Y Si O Y O O O O Y O Si Y O O O O Y Si O Y O O O O Y O Si Y O O O O Y Si O Y O O O O Y O Si Y O O O O Y Si O Y O O O O Y O Si Y O O O O Y Si O Y O O O O Y O Si Y O O O O Y Si O Y O O Cu Cu Cu Cu Cu Cu Cu Cu Cu Cu Cu Cu Cu Cu Cu Cu Cu Cu Cu Cu Cu Cu Cu Cu Cu Cu Cu Cu Cu Cu Cu Cu Cu Cu Cu Cu Cu Cu Cu Cu Cu Cu Cu Cu Cu Cu Cu Cu Cu Cu Cu Cu Cu Cu Cu Cu Cu Cu Cu Cu Cu Cu Cu Cu Cu Cu Cu Cu Cu Cu Cu Cu Cu Cu Cu Cu Cu Cu Cu Cu Cu Cu Cu Cu Cu Cu Cu Cu Cu Cu Cu Cu Cu Cu Cu Cu Cu Cu Cu Cu Cu Cu Cu Cu Cu Cu Cu Cu Cu Cu Cu Cu Cu Cu Cu Cu Cu Cu Cu Cu Cu Cu Cu Cu Cu Cu Cu Cu Cu Cu Cu Cu", "substrate_atoms": 192, "positions_from_the_learned_potential_A": [[3.13, 0.92, 6.77], [0.35, 5.81, 7.32], [4.96, 5.24, 7.7], [4.93, 7.51, 7.72], [2.76, 1.95, 7.92], [0.36, 7.99, 7.89], [2.53, 8.72, 8.14], [3.58, 3.39, 7.8], [3.18, 6.13, 8.74], [3.43, 1.19, 9.25], [5.62, 1.94, 8.79], [3.66, 7.71, 8.71], [1.22, 2.35, 8.39], [1.45, 4.76, 8.87], [5.94, 4.15, 9.25], [0.81, 6.86, 9.87], [4.19, 8.21, 10.16], [6.09, 1.83, 10.82], [1.71, 1.26, 10.96], [1.45, 3.86, 11.14], [0.59, 7.22, 11.42], [5.89, 4.04, 11.49], [3.84, 4.97, 11.59], [6.63, 8.68, 11.7], [3.36, 2.42, 12.05], [6.27, 6.15, 12.08], [4.2, 7.12, 12.16], [2.74, 3.92, 12.18], [1.94, 7.29, 12.38], [5.06, 0.92, 12.57], [0.65, 0.38, 12.78], [5.72, 2.97, 13.44], [2.37, 4.36, 13.69], [4.0, 6.96, 14.35], [1.71, 6.41, 14.56], [5.29, 0.04, 14.75], [6.09, 3.41, 14.95], [0.85, 0.22, 14.96], [2.91, 1.18, 15.05], [0.01, 4.91, 15.08], [6.7, 7.56, 15.59], [0.44, 2.36, 15.62], [2.5, 3.32, 15.7], [3.96, 0.13, 15.72], [4.77, 3.5, 15.91], [4.99, 6.06, 16.11], [2.7, 5.52, 16.31], [4.33, 8.11, 16.98], [4.33, 0.57, 17.23], [2.7, 3.16, 17.89], [4.99, 2.62, 18.1], [4.77, 5.18, 18.29], [3.96, 8.55, 18.49], [2.5, 5.36, 18.5], [0.44, 6.33, 18.59], [6.7, 1.12, 18.62], [0.01, 3.77, 19.13], [2.91, 7.5, 19.16], [0.85, 8.47, 19.24], [6.09, 5.27, 19.26], [5.29, 8.64, 19.45], [1.71, 2.27, 19.65], [4.0, 1.73, 19.85], [2.37, 4.32, 20.52], [5.72, 5.71, 20.77], [0.65, 8.31, 21.43], [5.06, 7.76, 21.64], [1.94, 1.39, 21.83], [2.74, 4.76, 22.02], [4.2, 1.57, 22.03], [6.27, 2.54, 22.19], [3.38, 6.25, 22.16], [3.38, 8.89, 22.71], [3.76, 3.71, 22.74], [5.85, 4.68, 22.78], [0.62, 1.47, 22.81], [1.4, 4.86, 22.95], [1.64, 7.42, 23.15], [6.01, 6.88, 23.46], [4.32, 0.49, 24.0], [1.03, 1.88, 24.32], [6.17, 4.54, 24.98], [1.75, 3.94, 25.1], [1.5, 6.49, 25.27], [4.04, 0.93, 25.53], [5.86, 6.7, 25.59], [3.81, 7.71, 25.95], [3.36, 2.41, 25.68], [3.63, 5.16, 25.99], [6.31, 8.82, 26.17], [0.96, 0.94, 26.38], [2.78, 6.52, 26.29], [5.46, 1.17, 26.3], [5.18, 3.44, 26.57], [0.74, 3.11, 26.89], [2.12, 6.47, 27.77], [6.48, 9.86, 6.77], [3.7, 14.74, 7.32], [1.61, 14.17, 7.7], [1.58, 16.45, 7.72], [6.11, 10.89, 7.92], [3.71, 16.93, 7.89], [5.88, 17.66, 8.14], [0.23, 12.32, 7.8], [6.53, 15.07, 8.74], [0.08, 10.12, 9.25], [2.27, 10.87, 8.79], [0.31, 16.64, 8.71], [4.58, 11.28, 8.39], [4.8, 13.7, 8.87], [2.59, 13.08, 9.25], [4.16, 15.8, 9.87], [0.84, 17.15, 10.16], [2.74, 10.77, 10.82], [5.07, 10.2, 10.96], [4.8, 12.8, 11.14], [3.94, 16.16, 11.42], [2.54, 12.97, 11.49], [0.49, 13.9, 11.59], [3.28, 17.62, 11.7], [0.01, 11.36, 12.05], [2.91, 15.09, 12.08], [0.85, 16.05, 12.16], [6.09, 12.86, 12.18], [5.29, 16.23, 12.38], [1.71, 9.86, 12.57], [4.0, 9.31, 12.78], [2.37, 11.91, 13.44], [5.72, 13.3, 13.69], [0.65, 15.89, 14.35], [5.06, 15.35, 14.56], [1.94, 8.98, 14.75], [2.74, 12.34, 14.95], [4.2, 9.15, 14.96], [6.27, 10.12, 15.05], [3.36, 13.85, 15.08], [3.34, 16.5, 15.59], [3.79, 11.29, 15.62], [5.86, 12.26, 15.7], [0.61, 9.07, 15.72], [1.41, 12.44, 15.91], [1.64, 15.0, 16.11], [6.06, 14.46, 16.31], [0.98, 17.05, 16.98], [0.98, 9.51, 17.23], [6.06, 12.1, 17.89], [1.64, 11.56, 18.1], [1.41, 14.12, 18.29], [0.61, 17.49, 18.49], [5.86, 14.3, 18.5], [3.79, 15.26, 18.59], [3.34, 10.05, 18.62], [3.36, 12.71, 19.13], [6.27, 16.44, 19.16], [4.2, 17.4, 19.24], [2.74, 14.21, 19.26], [1.94, 17.58, 19.45], [5.06, 11.21, 19.65], [0.65, 10.66, 19.85], [5.72, 13.26, 20.52], [2.37, 14.65, 20.77], [4.0, 17.24, 21.43], [1.71, 16.7, 21.64], [5.29, 10.33, 21.83], [6.12, 13.69, 22.02], [0.85, 10.52, 22.03], [2.93, 11.45, 22.19], [0.02, 15.2, 22.15], [6.7, 17.85, 22.63], [0.47, 12.66, 22.7], [2.55, 13.6, 22.77], [3.99, 10.4, 22.84], [4.8, 13.77, 23.0], [5.02, 16.36, 23.15], [2.72, 15.79, 23.42], [0.97, 9.44, 24.01], [4.37, 10.83, 24.35], [2.81, 13.47, 24.98], [5.06, 12.92, 25.2], [4.84, 15.43, 25.38], [0.65, 9.88, 25.54], [2.53, 15.65, 25.56], [0.51, 16.71, 25.53], [6.67, 11.37, 25.68], [0.27, 14.17, 26.07], [3.0, 17.74, 26.18], [4.26, 9.87, 26.42], [6.23, 15.62, 26.22], [2.04, 10.12, 26.36], [1.78, 12.41, 26.58], [3.99, 12.03, 26.94], [5.99, 16.06, 27.75], [0.65, 2.6, 39.31], [6.35, 3.63, 37.28], [1.08, 3.86, 35.25], [0.68, 2.43, 33.21], [6.41, 3.44, 31.17], [1.07, 3.57, 28.85], [5.53, 0.97, 39.31], [4.52, 2.01, 37.28], [5.96, 2.23, 35.25], [5.55, 0.81, 33.22], [4.53, 1.83, 31.21], [5.95, 2.0, 29.22], [3.09, 1.78, 39.31], [2.08, 2.82, 37.28], [3.52, 3.04, 35.25], [3.1, 1.64, 33.21], [2.07, 2.68, 31.14], [3.55, 2.83, 29.17], [6.14, 16.41, 39.31], [5.13, 17.45, 37.28], [6.56, 17.67, 35.25], [6.16, 16.25, 33.2], [5.15, 17.26, 31.16], [6.59, 17.5, 29.09], [3.7, 17.22, 39.31], [2.69, 0.38, 37.28], [4.13, 0.61, 35.25], [3.73, 17.06, 33.22], [2.73, 0.19, 31.21], [4.1, 0.43, 29.15], [1.26, 0.16, 39.31], [0.26, 1.2, 37.28], [1.69, 1.42, 35.25], [1.29, 17.87, 33.22], [0.27, 0.98, 31.2], [1.72, 1.18, 29.24], [0.04, 13.97, 39.31], [5.74, 15.01, 37.28], [0.47, 15.23, 35.25], [0.07, 13.82, 33.22], [5.77, 14.83, 31.16], [0.55, 14.98, 29.06], [4.31, 14.78, 39.31], [3.3, 15.82, 37.28], [4.74, 16.04, 35.25], [4.33, 14.62, 33.19], [3.33, 15.64, 31.14], [4.63, 15.82, 29.13], [1.87, 15.6, 39.31], [0.87, 16.63, 37.28], [2.3, 16.86, 35.25], [1.91, 15.44, 33.2], [0.88, 16.45, 31.15], [2.31, 16.66, 29.09], [0.65, 11.53, 39.31], [6.35, 12.57, 37.28], [1.08, 12.79, 35.25], [0.69, 11.37, 33.2], [6.37, 12.39, 31.22], [1.11, 12.59, 29.27], [4.92, 12.35, 39.31], [3.91, 13.38, 37.28], [5.35, 13.61, 35.25], [4.93, 12.2, 33.22], [3.92, 13.22, 31.11], [5.41, 13.39, 29.17], [2.48, 13.16, 39.31], [1.48, 14.2, 37.28], [2.91, 14.42, 35.25], [2.51, 13.0, 33.19], [1.49, 14.04, 31.18], [2.87, 14.23, 29.04], [5.53, 9.91, 39.31], [4.52, 10.95, 37.28], [5.96, 11.17, 35.25], [5.56, 9.76, 33.19], [4.55, 10.81, 31.17], [6.03, 10.98, 29.13], [3.09, 10.72, 39.31], [2.08, 11.76, 37.28], [3.52, 11.98, 35.25], [3.12, 10.55, 33.21], [2.17, 11.56, 31.16], [3.62, 11.81, 28.96], [6.14, 7.47, 39.31], [5.13, 8.51, 37.28], [6.56, 8.73, 35.25], [6.18, 7.31, 33.21], [5.19, 8.32, 31.2], [6.57, 8.58, 29.06], [3.7, 8.28, 39.31], [2.69, 9.32, 37.28], [4.13, 9.54, 35.25], [3.73, 8.12, 33.21], [2.72, 9.13, 31.18], [4.21, 9.36, 29.26], [1.26, 9.1, 39.31], [0.26, 10.13, 37.28], [1.69, 10.36, 35.25], [1.29, 8.93, 33.2], [0.3, 9.95, 31.14], [1.76, 10.19, 29.07], [0.04, 5.03, 39.31], [5.74, 6.07, 37.28], [0.47, 6.29, 35.25], [0.08, 4.87, 33.19], [5.8, 5.9, 31.15], [0.43, 6.1, 28.95], [4.31, 5.85, 39.31], [3.3, 6.88, 37.28], [4.74, 7.11, 35.25], [4.35, 5.69, 33.2], [3.34, 6.69, 31.16], [4.82, 6.91, 29.12], [1.87, 6.66, 39.31], [0.87, 7.7, 37.28], [2.3, 7.92, 35.25], [1.9, 6.49, 33.18], [0.89, 7.52, 31.12], [2.37, 7.82, 29.17], [4.92, 3.41, 39.31], [3.91, 4.45, 37.28], [5.35, 4.67, 35.25], [4.95, 3.26, 33.2], [3.92, 4.28, 31.18], [5.38, 4.48, 29.21], [2.48, 4.22, 39.31], [1.48, 5.26, 37.28], [2.91, 5.48, 35.25], [2.49, 4.08, 33.2], [1.48, 5.07, 31.05], [3.01, 5.2, 29.1]], "relaxed_positions_A": [[3.13, 0.92, 6.77], [0.35, 5.81, 7.32], [4.96, 5.24, 7.7], [4.93, 7.51, 7.72], [2.76, 1.95, 7.92], [0.36, 7.99, 7.89], [2.53, 8.72, 8.14], [3.58, 3.39, 7.8], [3.18, 6.13, 8.74], [3.43, 1.19, 9.25], [5.62, 1.94, 8.79], [3.66, 7.71, 8.71], [1.22, 2.35, 8.39], [1.45, 4.76, 8.87], [5.94, 4.15, 9.25], [0.81, 6.86, 9.87], [4.19, 8.21, 10.16], [6.09, 1.83, 10.82], [1.71, 1.26, 10.96], [1.45, 3.86, 11.14], [0.59, 7.22, 11.42], [5.89, 4.04, 11.49], [3.84, 4.97, 11.59], [6.63, 8.68, 11.7], [3.36, 2.42, 12.05], [6.27, 6.15, 12.08], [4.2, 7.12, 12.16], [2.74, 3.92, 12.18], [1.94, 7.29, 12.38], [5.06, 0.92, 12.57], [0.65, 0.38, 12.78], [5.72, 2.97, 13.44], [2.37, 4.36, 13.69], [4.0, 6.96, 14.35], [1.71, 6.41, 14.56], [5.29, 0.04, 14.75], [6.09, 3.41, 14.95], [0.85, 0.22, 14.96], [2.91, 1.18, 15.05], [0.01, 4.91, 15.08], [6.7, 7.56, 15.59], [0.44, 2.36, 15.62], [2.5, 3.32, 15.7], [3.96, 0.13, 15.72], [4.77, 3.5, 15.91], [4.99, 6.06, 16.11], [2.7, 5.52, 16.31], [4.33, 8.11, 16.98], [4.33, 0.57, 17.23], [2.7, 3.16, 17.89], [4.99, 2.62, 18.1], [4.77, 5.18, 18.29], [3.96, 8.55, 18.49], [2.5, 5.36, 18.5], [0.44, 6.33, 18.59], [6.7, 1.12, 18.62], [0.01, 3.77, 19.13], [2.91, 7.5, 19.16], [0.85, 8.47, 19.24], [6.09, 5.27, 19.26], [5.29, 8.64, 19.45], [1.71, 2.27, 19.65], [4.0, 1.73, 19.85], [2.37, 4.32, 20.52], [5.72, 5.71, 20.77], [0.65, 8.31, 21.43], [5.06, 7.76, 21.64], [1.94, 1.39, 21.83], [2.74, 4.76, 22.02], [4.2, 1.56, 22.04], [6.27, 2.55, 22.15], [3.37, 6.26, 22.15], [3.38, 8.89, 22.71], [3.77, 3.71, 22.71], [5.84, 4.68, 22.79], [0.61, 1.48, 22.8], [1.4, 4.86, 22.96], [1.64, 7.42, 23.17], [6.01, 6.88, 23.43], [4.31, 0.49, 23.99], [0.99, 1.9, 24.31], [6.14, 4.54, 24.98], [1.71, 3.94, 25.12], [1.46, 6.49, 25.29], [4.0, 0.93, 25.52], [5.82, 6.71, 25.57], [3.77, 7.71, 25.92], [3.33, 2.42, 25.64], [3.59, 5.15, 25.97], [6.26, 8.83, 26.12], [0.91, 0.94, 26.38], [2.75, 6.52, 26.3], [5.41, 1.17, 26.31], [5.14, 3.44, 26.58], [0.7, 3.1, 26.89], [2.13, 6.47, 27.79], [6.48, 9.86, 6.77], [3.7, 14.74, 7.32], [1.61, 14.17, 7.7], [1.58, 16.45, 7.72], [6.11, 10.89, 7.92], [3.71, 16.93, 7.89], [5.88, 17.66, 8.14], [0.23, 12.32, 7.8], [6.53, 15.07, 8.74], [0.08, 10.12, 9.25], [2.27, 10.87, 8.79], [0.31, 16.64, 8.71], [4.58, 11.28, 8.39], [4.8, 13.7, 8.87], [2.59, 13.08, 9.25], [4.16, 15.8, 9.87], [0.84, 17.15, 10.16], [2.74, 10.77, 10.82], [5.07, 10.2, 10.96], [4.8, 12.8, 11.14], [3.94, 16.16, 11.42], [2.54, 12.97, 11.49], [0.49, 13.9, 11.59], [3.28, 17.62, 11.7], [0.01, 11.36, 12.05], [2.91, 15.09, 12.08], [0.85, 16.05, 12.16], [6.09, 12.86, 12.18], [5.29, 16.23, 12.38], [1.71, 9.86, 12.57], [4.0, 9.31, 12.78], [2.37, 11.91, 13.44], [5.72, 13.3, 13.69], [0.65, 15.89, 14.35], [5.06, 15.35, 14.56], [1.94, 8.98, 14.75], [2.74, 12.34, 14.95], [4.2, 9.15, 14.96], [6.27, 10.12, 15.05], [3.36, 13.85, 15.08], [3.34, 16.5, 15.59], [3.79, 11.29, 15.62], [5.86, 12.26, 15.7], [0.61, 9.07, 15.72], [1.41, 12.44, 15.91], [1.64, 15.0, 16.11], [6.06, 14.46, 16.31], [0.98, 17.05, 16.98], [0.98, 9.51, 17.23], [6.06, 12.1, 17.89], [1.64, 11.56, 18.1], [1.41, 14.12, 18.29], [0.61, 17.49, 18.49], [5.86, 14.3, 18.5], [3.79, 15.26, 18.59], [3.34, 10.05, 18.62], [3.36, 12.71, 19.13], [6.27, 16.44, 19.16], [4.2, 17.4, 19.24], [2.74, 14.21, 19.26], [1.94, 17.58, 19.45], [5.06, 11.21, 19.65], [0.65, 10.66, 19.85], [5.72, 13.26, 20.52], [2.37, 14.65, 20.77], [4.0, 17.24, 21.43], [1.71, 16.7, 21.64], [5.29, 10.33, 21.83], [6.12, 13.7, 22.02], [0.85, 10.51, 22.04], [2.93, 11.45, 22.15], [0.01, 15.21, 22.14], [6.68, 17.86, 22.61], [0.48, 12.66, 22.67], [2.56, 13.59, 22.77], [3.98, 10.41, 22.83], [4.81, 13.78, 23.01], [5.02, 16.36, 23.18], [2.72, 15.8, 23.4], [0.95, 9.45, 23.99], [4.33, 10.86, 24.34], [2.78, 13.49, 24.98], [5.02, 12.92, 25.22], [4.8, 15.44, 25.4], [0.62, 9.89, 25.51], [2.48, 15.66, 25.53], [0.46, 16.71, 25.49], [6.65, 11.39, 25.63], [0.24, 14.17, 26.05], [2.94, 17.75, 26.15], [4.22, 9.87, 26.42], [6.2, 15.62, 26.22], [2.0, 10.12, 26.34], [1.75, 12.41, 26.58], [3.96, 12.02, 26.93], [6.02, 16.06, 27.76], [0.66, 2.61, 39.42], [6.35, 3.65, 37.38], [1.08, 3.87, 35.35], [0.68, 2.43, 33.29], [6.41, 3.45, 31.23], [1.09, 3.56, 28.87], [5.53, 0.99, 39.42], [4.53, 2.03, 37.38], [5.96, 2.25, 35.35], [5.55, 0.81, 33.3], [4.54, 1.83, 31.28], [5.96, 2.0, 29.27], [3.09, 1.8, 39.42], [2.09, 2.84, 37.38], [3.52, 3.06, 35.35], [3.1, 1.64, 33.28], [2.08, 2.67, 31.2], [3.57, 2.83, 29.23], [6.14, 16.43, 39.42], [5.14, 17.46, 37.38], [6.57, 17.68, 35.35], [6.17, 16.25, 33.29], [5.16, 17.26, 31.22], [6.6, 17.5, 29.16], [3.7, 17.24, 39.42], [2.7, 0.4, 37.38], [4.13, 0.62, 35.35], [3.73, 17.06, 33.3], [2.74, 0.19, 31.27], [4.11, 0.43, 29.21], [1.26, 0.18, 39.42], [0.26, 1.21, 37.38], [1.69, 1.43, 35.35], [1.29, 17.87, 33.3], [0.28, 0.98, 31.26], [1.73, 1.18, 29.28], [0.05, 13.99, 39.42], [5.75, 15.03, 37.38], [0.47, 15.25, 35.35], [0.07, 13.82, 33.3], [5.78, 14.84, 31.21], [0.57, 14.98, 29.12], [4.31, 14.8, 39.42], [3.31, 15.84, 37.38], [4.74, 16.06, 35.35], [4.34, 14.63, 33.27], [3.34, 15.64, 31.21], [4.66, 15.82, 29.17], [1.87, 15.61, 39.42], [0.87, 16.65, 37.38], [2.3, 16.87, 35.35], [1.91, 15.45, 33.28], [0.89, 16.45, 31.23], [2.33, 16.66, 29.17], [0.66, 11.55, 39.42], [6.35, 12.59, 37.38], [1.08, 12.81, 35.35], [0.7, 11.37, 33.28], [6.38, 12.39, 31.28], [1.12, 12.59, 29.32], [4.92, 12.36, 39.42], [3.92, 13.4, 37.38], [5.35, 13.62, 35.35], [4.94, 12.2, 33.3], [3.94, 13.21, 31.19], [5.42, 13.38, 29.23], [2.48, 13.18, 39.42], [1.48, 14.21, 37.38], [2.91, 14.43, 35.35], [2.51, 13.01, 33.28], [1.5, 14.04, 31.26], [2.9, 14.21, 29.14], [5.53, 9.93, 39.42], [4.53, 10.96, 37.38], [5.96, 11.18, 35.35], [5.56, 9.76, 33.28], [4.56, 10.8, 31.23], [6.04, 10.98, 29.19], [3.09, 10.74, 39.42], [2.09, 11.78, 37.38], [3.52, 12.0, 35.35], [3.12, 10.55, 33.29], [2.17, 11.57, 31.23], [3.63, 11.79, 29.0], [6.14, 7.49, 39.42], [5.14, 8.53, 37.38], [6.57, 8.75, 35.35], [6.18, 7.31, 33.29], [5.19, 8.31, 31.28], [6.59, 8.58, 29.15], [3.7, 8.3, 39.42], [2.7, 9.34, 37.38], [4.13, 9.56, 35.35], [3.73, 8.12, 33.3], [2.73, 9.12, 31.24], [4.22, 9.35, 29.3], [1.26, 9.11, 39.42], [0.26, 10.15, 37.38], [1.69, 10.37, 35.35], [1.29, 8.93, 33.29], [0.31, 9.95, 31.23], [1.76, 10.19, 29.17], [0.05, 5.05, 39.42], [5.75, 6.09, 37.38], [0.47, 6.31, 35.35], [0.09, 4.87, 33.27], [5.81, 5.89, 31.23], [0.44, 6.11, 29.01], [4.31, 5.86, 39.42], [3.31, 6.9, 37.38], [4.74, 7.12, 35.35], [4.35, 5.69, 33.28], [3.35, 6.69, 31.22], [4.83, 6.92, 29.19], [1.87, 6.68, 39.42], [0.87, 7.71, 37.38], [2.3, 7.93, 35.35], [1.9, 6.49, 33.26], [0.9, 7.51, 31.19], [2.37, 7.82, 29.21], [4.92, 3.43, 39.42], [3.92, 4.46, 37.38], [5.35, 4.68, 35.35], [4.95, 3.26, 33.28], [3.93, 4.28, 31.25], [5.39, 4.48, 29.24], [2.48, 4.24, 39.42], [1.48, 5.28, 37.38], [2.91, 5.5, 35.35], [2.5, 4.08, 33.27], [1.49, 5.07, 31.09], [3.02, 5.21, 29.14]], "largest_force_eV_per_A": 0.054}, "notes_on_the_results": {"known_limit": "Against measurements of liquid metals on crystals with a gap, this method's works of separation did worse than predicting no change. They are those of ideal, clean faces, and can be many times the measured ones, above all on diamond, SiC and nitrides. Our DFT code often warns that a k-mesh, which is shifted off Γ, lacks the crystal's symmetry. For 107 bulk crystals with that warning, the HSE06 gaps were within 0.1 eV of VASP's. Its effect on the slabs is untested. "}, "run_times": ["structure search with the learned potential PET-MAD and D3 (324 atoms): 796 s on 16 vCPUs (Intel Xeon).", "r²SCAN+rVV10 potentials and edges of a bulk crystal in our DFT code (32 atoms): 22 s on 16 vCPUs (Intel Xeon).", "HSE06 band edges of a bulk crystal in our DFT code (32 atoms): 7 s on 60 vCPUs (AMD EPYC).", "r²SCAN+rVV10 relaxation of a slab in our DFT code (324 atoms): 2,390 s on 60 vCPUs (AMD EPYC).", "r²SCAN+rVV10 single point of a slab in our DFT code (324 atoms): 2,473 s on 60 vCPUs (Intel Xeon).", "r²SCAN+rVV10 relaxation of a slab in our DFT code, 2 runs (132 to 192 atoms): 192 to 313 s each on 16 vCPUs (AMD EPYC).", "r²SCAN+rVV10 single point of a slab in our DFT code, 2 runs (132 to 192 atoms): 116 to 332 s each on 16 vCPUs (AMD EPYC)."]}